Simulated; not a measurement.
{"title": "Native point defects in Al3Hf", "crystal": {"formula": "Al3Hf", "structure": "D022", "space group": "I4/mmm (139)", "r²SCAN conventional cell's edges in Å, and its angles": [3.922, 3.922, 8.856, 90.0, 90.0, 90.0]}, "method": "Plane-wave PAW DFT in our DFT code, in a periodic cell of 108 sites, at the perfect crystal's lattice at 0 K, with no spin–orbit coupling or zero-point energy. The learned potential PET-MAD proposed the starting structures, and gives none of the values. Structures and vibrations are r²SCAN's, without spin, with 0.25 eV of Gaussian smearing and k-points about 0.24 Å⁻¹ apart. Energies are single points on an interpolated mesh that is three times as fine, extrapolated from 0.15 eV of smearing to none, each with a search for lower electronic and magnetic states at 0.38 Å⁻¹. PBEsol and RPBE take those structures, scaled to their own volumes of the crystal. The smooth cutoff's middle is 360 eV in r²SCAN and 360 eV in the others. Each energy is corrected to zero pressure, by r²SCAN's stress and bulk modulus. The vibrations of 3 higher forms were run separately, in 10 minutes on an H100, and aren't among its listed runs.", "lab_check": "This method missed its lab check. The main method differed from the measured values of 12 energies of vacancies' formation and migration by 12% on average; 5 elements' activation energies of self-diffusion by 3% on average; 5 elements' diffusion coefficients at high temperatures by a factor of 6.9 on average (all too low); 7 tracers' activation energies in compounds by 27% on average (5 too high); and 4 tracers' diffusion coefficients in compounds by a factor of 110 on average (all too low). Those are in Al, Co, Cu, Mo, MoSi2, Ni2Si, Ni3Al, NiAl, TiAl and W, and we found no firm value for Ru, Rh or Ir. Only the compounds' tracers were outside our limits. Compounds were taken as exactly stoichiometric, though a slight excess of one element can move their energies by more than these misses.", "our_tests": "In r²SCAN, in five or six crystals of high symmetry, cells of over twice the size moved 24 single defects' formation energies by 2% on average (0.13 eV at most), and 10 vacancies' barriers by 2% (0.08 eV). One of those cells' 9 searches for an interstitial missed its lowest form, by 0.2 eV. Denser k-points moved such energies by under 1% on average, and prefactors by up to threefold. A second search, on another potential, repeated 20 of 20 defects' barriers, and VASP's single points differed on 13 by under 1% on average (0.04 eV at most). A search can still miss a lower form or route. ", "about": "Defects are dilute and in equilibrium, which a real film may be far from at 400 °C or less. All methods take their entropies from r²SCAN's classical harmonic vibrations, with any under 1.0 THz raised to that, and with an even thermal expansion to first order. Electrons' and spins' entropies are left out. A compound's formation energies are effective ones: the slope of the Arrhenius plot of a defect's number at 300 °C, at a fixed composition, which is about zero for the defect that holds an excess. An excess of either element is held in solution, though a real crystal may shed it as another phase. Lengths are in Å, volumes in Å³, charges in e and moments in μB. Bader charges are rough, and are left out where the program found their basins unstable.", "search": "Each unlike site's vacancy or antisite was shaken, and an extra atom was tried in the holes and as dumbbells. DFT relaxed the lowest few of each. A compound's vacancy may fall lower by taking in an atom of the other element, which isn't sought here.", "supercell": [[-11.7659, 0.0, 0.0], [0.0, 11.7659, 0.0], [5.883, -5.883, -13.2842]], "perfect crystal, in r²SCAN": {"Al": {"mean Bader charge": -0.24, "mean Bader volume": 17.03}, "Hf": {"mean Bader charge": 0.74, "mean Bader volume": 17.1}}, "sets of far-apart defects that keep the composition, eV": {"the vacancies of one formula unit": {"r²SCAN": 8.65, "PBEsol": 8.69, "RPBE": 7.63}, "one antisite of each kind": {"r²SCAN": 3.28, "PBEsol": 2.99, "RPBE": 2.93}, "Al's vacancy and interstitial": {"r²SCAN": 3.11, "PBEsol": 3.31, "RPBE": 2.92}, "Hf's vacancy and interstitial": {"r²SCAN": 5.72, "PBEsol": 5.81, "RPBE": 5.31}}, "defects": [{"defect": "Al vacancy", "stoichiometric": {"effective formation energy, eV": {"r²SCAN": 2.15, "PBEsol": 2.24, "RPBE": 1.94}, "log10 of its share of the sites at 400 °C": {"r²SCAN": -16.1, "PBEsol": -16.8, "RPBE": -14.5}}, "0.2 at.% more Al": {"effective formation energy, eV": {"r²SCAN": 2.73, "PBEsol": 2.73, "RPBE": 2.42}, "log10 of its share of the sites at 400 °C": {"r²SCAN": -19.3, "PBEsol": -19.3, "RPBE": -17.0}}, "0.2 at.% more Hf": {"effective formation energy, eV": {"r²SCAN": 1.91, "PBEsol": 1.98, "RPBE": 1.69}, "log10 of its share of the sites at 400 °C": {"r²SCAN": -14.7, "PBEsol": -15.2, "RPBE": -13.1}}, "r²SCAN relaxation volume": -2.1, "in r²SCAN": {"parts": [{"part": "Al vacancy", "site's multiplicity and symmetry": "2, 4/mmm", "neighbours": {"Hf": "4 at 2.75", "Al": "8 at 2.95"}, "neighbours in the perfect cell": {"Hf": "4 at 2.77", "Al": "8 at 2.96"}, "neighbours' mean Bader charges": {"Hf": 0.84, "Al": -0.28}}]}, "structure": {"elements, in order": "Al80Hf27", "positions": [[-1.97, 7.8442, -6.6363], [-3.9219, -1.97, -6.6363], [-0.0269, 7.8441, -4.4282], [1.9611, 7.8439, -6.6475], [0.0004, -1.9626, -6.6402], [-7.817, 7.8438, -4.4282], [-5.8739, 7.8439, -6.6363], [-7.8442, -1.9626, -6.6401], [-5.8832, 9.8051, -0.0217], [-3.922, 9.7958, -2.22], [-5.8812, 0.0002, -2.216], [-3.922, -0.027, -4.4282], [-1.9626, 0.0002, -6.6402], [-3.9219, 1.961, -6.6474], [-1.9608, 9.8052, -0.0221], [0.0004, 9.8034, -2.2161], [-1.9627, 0.0002, -2.2161], [-0.0023, -0.0025, -4.4283], [1.9611, 0.0007, -6.6401], [0.0007, 1.9609, -6.6401], [-9.8049, 9.8058, -0.0041], [-7.8441, 9.8032, -2.2161], [-9.8049, 0.0008, -2.2161], [-7.8413, -0.0024, -4.428], [-5.8813, 0.0003, -6.6402], [-7.8446, 1.9611, -6.6401], [-1.9608, 5.8829, -8.8343], [-0.0004, 5.8827, -11.0701], [-1.9618, -3.9219, -11.0644], [-5.8837, 1.961, -0.004], [-3.9219, 1.9609, -2.2088], [-5.8812, 3.9218, -2.2161], [-3.9218, 3.9489, -4.428], [-1.9626, 3.9217, -6.6401], [-3.9219, 5.892, -6.6363], [1.961, 5.8822, -8.8522], [3.9223, 5.8825, -11.0703], [1.9611, -3.922, -11.0702], [-1.9602, 1.9609, -0.0041], [0.0007, 1.9609, -2.2161], [-1.9627, 3.9217, -2.216], [-0.0025, 3.9244, -4.428], [1.9609, 3.9212, -6.6401], [0.0002, 5.8847, -6.6401], [-5.8831, 5.8827, -8.8344], [-3.9219, 5.8839, -11.0644], [-5.8821, -3.922, -11.0644], [-9.8049, 1.961, 0.0128], [-7.8445, 1.9611, -2.2161], [-9.805, 3.9212, -2.2161], [-7.8415, 3.9244, -4.4282], [-5.8812, 3.9217, -6.6401], [-7.8442, 5.8845, -6.6402], [-1.9608, -1.9607, -8.8345], [-0.0002, -1.9606, -11.0702], [-1.9606, -0.0004, -11.0702], [-5.8831, 5.8828, -0.0219], [-3.9219, 5.892, -2.2199], [-5.874, 7.8438, -2.22], [1.9611, -1.9602, -8.8522], [3.9224, -1.9607, -11.0701], [1.961, 0.0009, -11.076], [-1.9607, 5.8829, -0.0216], [0.0003, 5.8846, -2.2161], [-1.9699, 7.844, -2.22], [-5.8832, -1.9608, -8.8344], [-3.9221, -1.9617, -11.0644], [-5.8834, -0.0003, -11.0702], [-9.805, 5.8821, -0.0041], [-7.8443, 5.8846, -2.2161], [-9.8049, 7.844, -2.2088], [-1.9601, 1.9609, -8.8522], [0.0008, 1.9609, -11.076], [-1.9606, 3.9224, -11.0702], [1.961, 1.9611, -8.869], [3.9212, 1.9612, -11.076], [1.9609, 3.9212, -11.076], [-5.8837, 1.9611, -8.8522], [-3.922, 1.961, -11.0702], [-5.8833, 3.9224, -11.0703], [-3.922, -3.9219, -8.8569], [-0.0015, -3.9219, -8.8557], [3.9236, -3.9221, -8.8556], [-5.8651, -1.979, -4.4281], [-3.922, -0.0016, -8.8557], [-1.9787, -1.9787, -4.4281], [0.0032, 0.0031, -8.8563], [1.9612, -1.974, -4.4281], [3.9189, 0.0032, -8.8562], [-7.847, 0.0032, 0.0], [-5.8698, 1.9611, -4.4281], [-3.9218, 3.9235, -8.8557], [-3.922, -0.0016, -0.0005], [-1.974, 1.9608, -4.4281], [0.003, 3.9189, -8.8562], [0.0032, 0.0031, 0.0], [1.961, 1.961, -4.4281], [3.9189, 3.9189, -8.8562], [-7.847, 3.9189, 0.0], [-5.865, 5.9007, -4.4281], [-3.9219, 3.9236, -0.0006], [-1.9788, 5.9009, -4.4281], [0.0031, 3.9188, 0.0], [1.9609, 5.8959, -4.4281], [-7.8424, 7.8439, -0.0006], [-3.9219, 7.844, 0.0007], [-0.0015, 7.844, -0.0006]]}}, {"defect": "Al vacancy", "stoichiometric": {"effective formation energy, eV": {"r²SCAN": 2.63, "PBEsol": 2.65, "RPBE": 2.38}, "log10 of its share of the sites at 400 °C": {"r²SCAN": -18.6, "PBEsol": -18.8, "RPBE": -16.8}}, "0.2 at.% more Al": {"effective formation energy, eV": {"r²SCAN": 3.21, "PBEsol": 3.13, "RPBE": 2.87}, "log10 of its share of the sites at 400 °C": {"r²SCAN": -21.9, "PBEsol": -21.3, "RPBE": -19.4}}, "0.2 at.% more Hf": {"effective formation energy, eV": {"r²SCAN": 2.39, "PBEsol": 2.38, "RPBE": 2.14}, "log10 of its share of the sites at 400 °C": {"r²SCAN": -17.3, "PBEsol": -17.2, "RPBE": -15.4}}, "r²SCAN relaxation volume": -0.9, "in r²SCAN": {"parts": [{"part": "Al vacancy", "site's multiplicity and symmetry": "4, -4m2", "neighbours": {"Al": "4 at 2.79, 4 at 2.87", "Hf": "4 at 2.93"}, "neighbours in the perfect cell": {"Al": "4 at 2.77, 4 at 2.96", "Hf": "4 at 2.96"}, "neighbours' mean Bader charges": {"Al": -0.28, "Hf": 0.76}}]}}, {"defect": "Hf vacancy", "stoichiometric": {"effective formation energy, eV": {"r²SCAN": 2.19, "PBEsol": 1.96, "RPBE": 1.82}, "log10 of its share of the sites at 400 °C": {"r²SCAN": -15.5, "PBEsol": -13.7, "RPBE": -12.7}}, "0.2 at.% more Al": {"effective formation energy, eV": {"r²SCAN": 0.45, "PBEsol": 0.51, "RPBE": 0.35}, "log10 of its share of the sites at 400 °C": {"r²SCAN": -5.7, "PBEsol": -6.1, "RPBE": -5.0}}, "0.2 at.% more Hf": {"effective formation energy, eV": {"r²SCAN": 2.91, "PBEsol": 2.76, "RPBE": 2.55}, "log10 of its share of the sites at 400 °C": {"r²SCAN": -19.5, "PBEsol": -18.3, "RPBE": -16.8}}, "r²SCAN relaxation volume": -5.5, "in r²SCAN": {"parts": [{"part": "Hf vacancy", "neighbours": {"Al": "4 at 2.55, 8 at 3.00"}, "neighbours in the perfect cell": {"Al": "4 at 2.77, 8 at 2.96"}, "neighbours' mean Bader charges": {"Al": -0.23}}]}, "structure": {"elements, in order": "Al81Hf26", "positions": [[-3.9221, 7.8439, -4.4805], [-1.9086, 7.8436, -6.6333], [-3.9218, -1.9075, -6.633], [0.0044, 7.8435, -4.445], [1.9611, 7.8441, -6.6387], [0.0041, -1.9523, -6.6451], [-7.8484, 7.8443, -4.4455], [-5.9357, 7.8423, -6.634], [-7.848, -1.9522, -6.6448], [-5.8839, 9.8071, -0.0009], [-3.9219, 9.8029, -2.2212], [-5.8796, 0.0039, -2.2141], [-3.9214, 0.0062, -4.4456], [-1.9517, 0.0043, -6.6453], [-3.9219, 1.9612, -6.6386], [-1.9601, 9.8059, -0.0004], [0.0034, 9.801, -2.2135], [-1.964, 0.0037, -2.2139], [-0.0009, -0.0017, -4.4273], [1.9613, 0.0005, -6.6497], [0.0021, 1.9607, -6.6497], [-9.8049, 9.7987, 0.0175], [-7.8473, 9.8013, -2.2141], [-9.8053, 0.002, -2.2067], [-7.8436, -0.0017, -4.4277], [-5.8926, 0.0051, -6.6452], [-7.8461, 1.9612, -6.6497], [-2.1197, 6.0424, -8.8577], [0.004, 5.8743, -11.0668], [-1.9092, -3.9214, -11.0791], [-5.8781, 1.9606, 0.0182], [-3.9219, 1.9608, -2.2142], [-5.8796, 3.918, -2.2144], [-3.9223, 3.9158, -4.4451], [-1.9512, 3.9173, -6.6457], [-3.9215, 5.8291, -6.6341], [1.9598, 5.8881, -8.8553], [3.917, 5.8737, -11.0672], [1.9613, -3.9216, -11.0735], [-1.9653, 1.9612, 0.0169], [0.0032, 1.9612, -2.2066], [-1.9642, 3.9183, -2.2141], [-0.0009, 3.9241, -4.4278], [1.9608, 3.921, -6.6493], [0.0034, 5.8745, -6.6459], [-5.7237, 6.0411, -8.858], [-3.9218, 5.8301, -11.0786], [-5.936, -3.9221, -11.0783], [-9.8056, 1.9612, 0.052], [-7.847, 1.9609, -2.207], [-9.805, 3.92, -2.2071], [-7.8426, 3.9236, -4.4277], [-5.8924, 3.918, -6.6459], [-7.8481, 5.874, -6.6456], [-2.1221, -2.1205, -8.8556], [0.0036, -1.9523, -11.0668], [-1.9518, 0.0041, -11.0669], [-5.8841, 5.8809, -0.0004], [-3.9223, 5.8851, -2.2215], [-5.8798, 7.8439, -2.2217], [1.9622, -1.9649, -8.8569], [3.919, -1.9524, -11.0666], [1.9614, 0.0003, -11.0627], [-1.9602, 5.8813, -0.0007], [0.0034, 5.8867, -2.2142], [-1.9643, 7.8437, -2.2212], [-5.7233, -2.1213, -8.8529], [-3.9232, -1.9069, -11.0789], [-5.8923, 0.0043, -11.0664], [-9.8043, 5.8887, 0.0179], [-7.847, 5.8866, -2.2145], [-9.8047, 7.8439, -2.2139], [-1.9638, 1.9598, -8.8559], [0.002, 1.9605, -11.0626], [-1.9512, 3.917, -11.0674], [1.9612, 1.9595, -8.8562], [3.92, 1.9608, -11.0627], [1.9609, 3.9207, -11.0627], [-5.8801, 1.9626, -8.8561], [-3.9219, 1.9611, -11.0738], [-5.8925, 3.9174, -11.0671], [-0.0023, -3.9205, -8.8561], [3.9238, -3.9225, -8.8561], [-5.8777, -1.9651, -4.4425], [-3.923, -0.001, -8.8561], [-1.966, -1.9656, -4.4422], [-0.031, -0.0322, -8.8561], [1.9606, -1.9559, -4.4215], [3.9537, -0.0313, -8.8561], [-7.8494, 0.0047, 0.0144], [-5.8895, 1.9604, -4.4221], [-3.9207, 3.9229, -8.8565], [-3.9217, -0.0053, -0.0062], [-1.9542, 1.9612, -4.4218], [-0.03, 3.9523, -8.8563], [0.0051, 0.0043, 0.0148], [1.9608, 1.9611, -4.4247], [3.9514, 3.9533, -8.8562], [-7.8489, 3.917, 0.0139], [-5.8778, 5.8877, -4.4433], [-3.9221, 3.9271, -0.0064], [-1.9664, 5.8874, -4.4427], [0.0052, 3.9178, 0.0145], [1.9612, 5.8779, -4.422], [-7.837, 7.844, -0.0066], [-3.9225, 7.8436, -0.0035], [-0.0062, 7.8435, -0.0062]]}}, {"defect": "Al on Hf's site", "stoichiometric": {"effective formation energy, eV": {"r²SCAN": 2.32, "PBEsol": 1.93, "RPBE": 1.95}, "log10 of its share of the sites at 400 °C": {"r²SCAN": -15.8, "PBEsol": -12.8, "RPBE": -13.0}}, "0.2 at.% more Al": {"effective formation energy, eV": {"r²SCAN": 0.0, "PBEsol": 0.0, "RPBE": 0.0}, "log10 of its share of the sites at 400 °C": {"r²SCAN": -2.7, "PBEsol": -2.7, "RPBE": -2.7}}, "0.2 at.% more Hf": {"effective formation energy, eV": {"r²SCAN": 3.28, "PBEsol": 3.0, "RPBE": 2.93}, "log10 of its share of the sites at 400 °C": {"r²SCAN": -21.1, "PBEsol": -19.0, "RPBE": -18.5}}, "r²SCAN relaxation volume": -2.4, "in r²SCAN": {"parts": [{"part": "Al on Hf's site", "neighbours": {"Al": "4 at 2.76, 8 at 2.96"}, "Bader charge": 0.13, "Bader volume": 16.6}]}, "structure": {"elements, in order": "Al82Hf26", "positions": [[-3.9221, 7.844, -4.4675], [-1.9224, 7.8439, -6.6704], [-3.922, -1.9215, -6.6687], [0.0062, 7.8438, -4.4383], [1.9611, 7.8439, -6.6417], [0.0097, -1.9485, -6.6509], [-7.8498, 7.8438, -4.4359], [-5.9223, 7.844, -6.6686], [-7.8536, -1.9482, -6.6506], [-5.8854, 9.8074, -0.009], [-3.9218, 9.804, -2.2244], [-5.8814, 0.0013, -2.2138], [-3.9217, 0.0059, -4.4361], [-1.9481, 0.0095, -6.6506], [-3.9218, 1.9609, -6.6416], [-1.9582, 9.8072, -0.0094], [0.0016, 9.8033, -2.2141], [-1.9621, 0.0012, -2.2142], [-0.0024, -0.0028, -4.4188], [1.9609, 0.0063, -6.6372], [0.006, 1.9611, -6.6374], [-9.8046, 9.7986, 0.0097], [-7.8453, 9.8035, -2.2138], [-9.8049, 0.0005, -2.2036], [-7.8414, -0.0025, -4.4181], [-5.8956, 0.0097, -6.6505], [-7.8502, 1.961, -6.6371], [-1.9745, 5.8968, -8.8568], [0.0098, 5.8703, -11.0616], [-1.9224, -3.922, -11.042], [-5.8766, 1.9607, 0.0102], [-3.9219, 1.961, -2.2141], [-5.8813, 3.9203, -2.214], [-3.9218, 3.9159, -4.4381], [-1.9483, 3.9128, -6.6509], [-3.922, 5.8444, -6.6703], [1.9612, 5.8783, -8.8555], [3.9127, 5.8701, -11.0618], [1.9612, -3.9221, -11.0708], [-1.9667, 1.9607, 0.0078], [0.0009, 1.9609, -2.2038], [-1.9623, 3.9206, -2.2144], [-0.0026, 3.9247, -4.4193], [1.961, 3.916, -6.6373], [0.0094, 5.8705, -6.6508], [-5.8711, 5.8933, -8.8569], [-3.922, 5.8441, -11.0425], [-5.9224, -3.9219, -11.0439], [-9.8049, 1.9608, 0.0393], [-7.8444, 1.9608, -2.2035], [-9.8048, 3.9211, -2.2037], [-7.8412, 3.9244, -4.4187], [-5.8954, 3.9125, -6.6509], [-7.8532, 5.8703, -6.6507], [-1.9718, -1.9735, -8.8554], [0.0096, -1.9486, -11.0616], [-1.9481, 0.0092, -11.0616], [-5.8853, 5.88, -0.0091], [-3.9219, 5.8834, -2.2245], [-5.882, 7.8438, -2.2244], [1.9611, -1.9565, -8.8568], [3.9127, -1.9485, -11.0618], [1.9611, 0.0061, -11.0753], [-1.9582, 5.8803, -0.0096], [0.0016, 5.8843, -2.2144], [-1.9614, 7.8437, -2.2246], [-5.8737, -1.9696, -8.8553], [-3.9219, -1.9218, -11.0435], [-5.8954, 0.0092, -11.0616], [-9.8047, 5.8887, 0.0086], [-7.8452, 5.8841, -2.214], [-9.8049, 7.8438, -2.2141], [-1.9563, 1.961, -8.856], [0.0061, 1.9609, -11.075], [-1.9482, 3.9123, -11.0617], [1.9606, 1.9613, -8.8563], [3.916, 1.9608, -11.0752], [1.9612, 3.9159, -11.075], [-5.8874, 1.9608, -8.856], [-3.9218, 1.9609, -11.0707], [-5.8954, 3.9121, -11.0617], [-3.9278, -3.9179, -8.8566], [0.0165, -3.9223, -8.8562], [3.9068, -3.9221, -8.8563], [-5.874, -1.97, -4.4576], [-3.9214, 0.0154, -8.8562], [-1.97, -1.9704, -4.4579], [0.0075, 0.0074, -8.8563], [1.9612, -1.9555, -4.4226], [3.9138, 0.0082, -8.8562], [-7.853, 0.0091, 0.0299], [-5.8884, 1.9608, -4.4226], [-3.9216, 3.9058, -8.8562], [-3.9216, -0.0059, -0.0056], [-1.9552, 1.9608, -4.4226], [0.0068, 3.9153, -8.8562], [0.0094, 0.0087, 0.0296], [1.9609, 1.961, -4.4149], [3.9145, 3.9144, -8.8562], [-7.8528, 3.9124, 0.0298], [-5.8737, 5.8919, -4.4579], [-3.9216, 3.9274, -0.0057], [-1.9702, 5.8923, -4.4582], [0.0093, 3.9127, 0.0296], [1.9613, 5.8772, -4.4226], [-7.8381, 7.8436, -0.0056], [-3.9218, 7.8437, -0.0132], [-0.0053, 7.8436, -0.0056]]}}, {"defect": "Hf on Al's site", "stoichiometric": {"effective formation energy, eV": {"r²SCAN": 0.96, "PBEsol": 1.06, "RPBE": 0.98}, "log10 of its share of the sites at 400 °C": {"r²SCAN": -8.1, "PBEsol": -8.8, "RPBE": -8.2}}, "0.2 at.% more Al": {"effective formation energy, eV": {"r²SCAN": 3.28, "PBEsol": 2.99, "RPBE": 2.93}, "log10 of its share of the sites at 400 °C": {"r²SCAN": -21.1, "PBEsol": -19.0, "RPBE": -18.5}}, "0.2 at.% more Hf": {"effective formation energy, eV": {"r²SCAN": 0.0, "PBEsol": 0.0, "RPBE": 0.0}, "log10 of its share of the sites at 400 °C": {"r²SCAN": -2.7, "PBEsol": -2.7, "RPBE": -2.7}}, "r²SCAN relaxation volume": 7.8, "in r²SCAN": {"parts": [{"part": "Hf on Al's site", "site's multiplicity and symmetry": "2, 4/mmm", "neighbours": {"Hf": "4 at 2.89", "Al": "8 at 2.97"}, "Bader charge": 0.53, "Bader volume": 17.7}]}, "structure": {"elements, in order": "Al80Hf28", "positions": [[-1.9241, 7.8429, -6.6196], [-3.9216, -1.9248, -6.6193], [0.0033, 7.8433, -4.4278], [1.961, 7.8442, -6.652], [0.0195, -1.9508, -6.6536], [-7.8473, 7.8449, -4.4289], [-5.9201, 7.8444, -6.62], [-7.8644, -1.9496, -6.6539], [-5.8857, 9.8084, -0.0102], [-3.9219, 9.8406, -2.2365], [-5.8928, 0.0202, -2.2016], [-3.9212, 0.0025, -4.4268], [-1.9506, 0.0199, -6.6533], [-3.9218, 1.9608, -6.6524], [-1.9576, 9.8073, -0.0145], [0.02, 9.8156, -2.2019], [-1.9503, 0.0201, -2.202], [0.0299, 0.0313, -4.4285], [1.9603, 0.0131, -6.6562], [0.0123, 1.9612, -6.6562], [-9.8053, 9.8047, 0.0053], [-7.8643, 9.8161, -2.2019], [-9.8057, 0.0133, -2.1995], [-7.8751, 0.0313, -4.4277], [-5.8927, 0.0198, -6.654], [-7.8567, 1.9599, -6.656], [-1.9575, 5.8798, -8.8439], [0.0026, 5.8846, -11.0699], [-1.9627, -3.9227, -11.0524], [-5.8814, 1.9607, 0.0056], [-3.9218, 1.9618, -2.2037], [-5.8934, 3.9016, -2.2024], [-3.9228, 3.9195, -4.4306], [-1.9503, 3.9022, -6.6544], [-3.9233, 5.847, -6.62], [1.9616, 5.8834, -8.8609], [3.9201, 5.8843, -11.07], [1.9614, -3.9219, -11.0701], [-1.9621, 1.9618, 0.0053], [0.0123, 1.9614, -2.1996], [-1.9511, 3.9026, -2.202], [0.0311, 3.8913, -4.4271], [1.9614, 3.9082, -6.656], [0.021, 5.8719, -6.654], [-5.8866, 5.8798, -8.8452], [-3.9223, 5.8853, -11.0526], [-5.8812, -3.9216, -11.0527], [-9.8052, 1.9609, 0.0338], [-7.8569, 1.9607, -2.1999], [-9.8047, 3.9087, -2.1999], [-7.875, 3.8899, -4.4282], [-5.8939, 3.9013, -6.6542], [-7.8643, 5.8725, -6.6544], [-1.9577, -1.9588, -8.8431], [0.0017, -1.963, -11.07], [-1.9627, 0.0016, -11.0703], [-5.8868, 5.8801, -0.0127], [-3.9229, 5.8469, -2.2368], [-5.9197, 7.8447, -2.2365], [1.9607, -1.9615, -8.8608], [3.9199, -1.9625, -11.0701], [1.9604, 0.0024, -11.0873], [-1.9579, 5.8801, -0.0099], [0.0203, 5.8726, -2.2022], [-1.925, 7.8428, -2.2365], [-5.8857, -1.9579, -8.8452], [-3.9212, -1.9638, -11.0528], [-5.8802, 0.0017, -11.07], [-9.8041, 5.8837, 0.0049], [-7.8643, 5.8726, -2.202], [-9.8047, 7.8442, -2.2039], [-1.962, 1.9613, -8.8612], [0.0018, 1.9612, -11.0875], [-1.963, 3.9209, -11.0699], [1.9608, 1.9605, -8.8901], [3.9201, 1.9608, -11.0877], [1.9618, 3.9194, -11.0877], [-5.8814, 1.9605, -8.8615], [-3.9215, 1.9612, -11.0699], [-5.8813, 3.92, -11.0703], [-3.9221, -3.9224, -8.8108], [-0.0024, -3.9223, -8.8494], [3.9248, -3.9216, -8.8495], [-5.967, -1.8764, -4.428], [-3.9213, -0.0035, -8.8495], [-1.8766, -1.8778, -4.4275], [0.0029, 0.0035, -8.8681], [1.9604, -1.959, -4.4279], [3.9187, 0.0034, -8.8682], [-7.8474, 0.0037, 0.0123], [-5.8838, 1.9607, -4.4279], [-3.9222, 3.9252, -8.8495], [-3.9212, -0.0032, -0.0064], [-1.96, 1.9616, -4.4279], [0.0039, 3.9183, -8.8684], [0.0029, 0.0038, 0.0125], [1.9602, 1.9605, -4.4279], [3.9187, 3.9176, -8.8682], [-7.8471, 3.9178, 0.0121], [-5.9683, 5.7992, -4.4284], [-3.9223, 3.9256, -0.0065], [-1.8771, 5.7987, -4.4287], [0.0037, 3.9189, 0.0122], [1.9613, 5.8814, -4.428], [-7.8411, 7.8448, -0.0065], [-3.9222, 7.8437, -0.0447], [-0.0024, 7.8434, -0.0065], [-3.9226, 7.8435, -4.4292]]}}, {"defect": "Hf on Al's site", "stoichiometric": {"effective formation energy, eV": {"r²SCAN": 1.41, "PBEsol": 1.51, "RPBE": 1.34}, "log10 of its share of the sites at 400 °C": {"r²SCAN": -10.5, "PBEsol": -11.3, "RPBE": -10.1}}, "0.2 at.% more Al": {"effective formation energy, eV": {"r²SCAN": 3.73, "PBEsol": 3.44, "RPBE": 3.29}, "log10 of its share of the sites at 400 °C": {"r²SCAN": -23.6, "PBEsol": -21.5, "RPBE": -20.4}}, "0.2 at.% more Hf": {"effective formation energy, eV": {"r²SCAN": 0.45, "PBEsol": 0.45, "RPBE": 0.36}, "log10 of its share of the sites at 400 °C": {"r²SCAN": -5.2, "PBEsol": -5.2, "RPBE": -4.6}}, "r²SCAN relaxation volume": 9.5, "in r²SCAN": {"parts": [{"part": "Hf on Al's site", "site's multiplicity and symmetry": "4, -4m2", "neighbours": {"Al": "4 at 2.84, 4 at 2.98", "Hf": "4 at 2.99"}, "Bader charge": 0.69, "Bader volume": 17.3}]}}, {"defect": "Al interstitial", "stoichiometric": {"effective formation energy, eV": {"r²SCAN": 0.96, "PBEsol": 1.07, "RPBE": 0.98}, "log10 of its share of the sites at 400 °C": {"r²SCAN": -7.5, "PBEsol": -8.2, "RPBE": -7.6}}, "0.2 at.% more Al": {"effective formation energy, eV": {"r²SCAN": 0.38, "PBEsol": 0.58, "RPBE": 0.49}, "log10 of its share of the sites at 400 °C": {"r²SCAN": -4.2, "PBEsol": -5.7, "RPBE": -5.0}}, "0.2 at.% more Hf": {"effective formation energy, eV": {"r²SCAN": 1.2, "PBEsol": 1.33, "RPBE": 1.22}, "log10 of its share of the sites at 400 °C": {"r²SCAN": -8.8, "PBEsol": -9.8, "RPBE": -9.0}}, "r²SCAN relaxation volume": 16.6, "in r²SCAN": {"parts": [{"part": "Al interstitial", "neighbours": {"Al": "1 at 2.40, 4 at 2.47", "Hf": "4 at 2.93"}}], "dumbbell": "Al and Al share Al's site, 2.40 Å apart along about ⟨001⟩.", "other atoms far off any site, with that distance": [["Al", 1.2]]}, "structure": {"elements, in order": "Al82Hf27", "positions": [[-3.9424, 7.8439, -4.428], [-0.0002, 7.8439, -5.6286], [-3.9515, -1.9195, -6.6482], [-0.0001, 7.844, -3.2275], [2.1967, 7.844, -6.7509], [0.0, -1.7252, -6.7509], [-7.824, 7.8439, -4.4281], [-5.8832, 7.8439, -6.6408], [-7.8148, -1.9195, -6.6483], [-5.8831, 9.8175, 0.0141], [-3.9516, 9.8465, -2.208], [-5.8831, 0.0143, -2.2179], [-3.9038, -0.0184, -4.4282], [-2.0026, 0.0292, -6.6482], [-3.9364, 1.9609, -6.6384], [-1.9752, 9.8191, 0.0475], [0.0, 10.0408, -2.1051], [-2.0027, 0.0293, -2.208], [-0.0002, 0.0201, -4.428], [2.0025, 0.0293, -6.6483], [-0.0001, 1.9609, -6.6409], [-9.7908, 9.8191, 0.0479], [-7.8147, 9.8465, -2.2079], [-9.7634, 0.0293, -2.2079], [-7.8625, -0.0184, -4.4281], [-5.8831, 0.0143, -6.6384], [-7.8297, 1.961, -6.6384], [-1.9751, 5.8688, -8.9034], [-0.0001, 5.8872, -11.0596], [-1.9568, -3.922, -11.0596], [-5.883, 1.961, 0.0242], [-3.9365, 1.961, -2.2179], [-5.8831, 3.9077, -2.2178], [-3.9037, 3.9404, -4.4282], [-2.0026, 3.8927, -6.6482], [-3.9514, 5.8414, -6.6482], [1.9751, 5.8687, -8.9035], [3.9204, 5.8814, -11.0702], [1.9567, -3.922, -11.0597], [-1.9737, 1.9609, 0.0138], [-0.0001, 1.9609, -2.2153], [-2.0026, 3.8926, -2.208], [-0.0001, 3.9017, -4.4279], [2.0024, 3.8925, -6.6483], [0.0, 5.6471, -6.7509], [-5.883, 5.8703, -8.8701], [-3.9204, 5.8814, -11.0701], [-5.8831, -3.9221, -11.0701], [-9.7923, 1.9609, 0.0141], [-7.8297, 1.961, -2.2178], [-9.7636, 3.8926, -2.2079], [-7.8626, 3.9403, -4.428], [-5.8831, 3.9077, -6.6384], [-7.8148, 5.8413, -6.6483], [-1.9752, -1.9469, -8.9037], [0.0, -1.9653, -11.0596], [-1.9626, -0.0016, -11.0701], [-5.883, 5.8703, 0.014], [-3.9514, 5.8414, -2.208], [-5.8831, 7.8439, -2.2153], [1.9752, -1.9469, -8.9039], [3.9204, -1.9595, -11.0702], [1.9625, -0.0016, -11.0702], [-1.9751, 5.8688, 0.0473], [-0.0001, 5.6472, -2.1052], [-2.1969, 7.844, -2.1052], [-5.8831, -1.9484, -8.8705], [-3.9206, -1.9595, -11.0702], [-5.883, 0.0043, -11.0808], [-9.7909, 5.8688, 0.0474], [-7.8148, 5.8414, -2.208], [-9.5693, 7.844, -2.1051], [-1.9737, 1.9609, -8.8701], [-0.0001, 1.9608, -11.0701], [-1.9625, 3.9234, -11.0701], [1.9736, 1.9609, -8.8703], [3.9262, 1.961, -11.0808], [1.9624, 3.9234, -11.0702], [-5.883, 1.961, -8.8803], [-3.9263, 1.9609, -11.0807], [-5.883, 3.9177, -11.0807], [-2.197, -3.922, -6.7509], [0.0, -3.922, -8.7929], [3.9438, -3.9221, -8.8757], [-5.8832, -1.9533, -4.4281], [-3.9335, 0.0113, -8.8644], [-1.8889, -2.0334, -4.4281], [0.0, 0.0218, -8.8757], [1.8886, -2.0333, -4.4281], [3.9334, 0.0114, -8.8644], [-7.8325, 0.0114, 0.0082], [-5.8831, 1.961, -4.4281], [-3.9334, 3.9106, -8.8644], [-3.9335, 0.0114, 0.0082], [-1.969, 1.961, -4.4281], [-0.0001, 3.9, -8.8757], [0.0, 0.0219, 0.0196], [1.9686, 1.961, -4.4281], [3.9333, 3.9105, -8.8644], [-7.8326, 3.9105, 0.0082], [-5.8832, 5.8751, -4.4281], [-3.9334, 3.9106, 0.0082], [-1.8888, 5.9552, -4.4281], [-0.0001, 3.9, 0.0197], [1.8885, 5.9552, -4.428], [-7.8221, 7.8439, 0.0196], [-3.944, 7.8439, 0.0196], [0.0, 7.844, -0.0632], [-3.9439, -3.9221, -8.8757]]}}, {"defect": "Hf on Al's site and Al interstitial, which the Hf interstitial can turn into", "stoichiometric": {"effective formation energy, eV": {"r²SCAN": 1.93, "PBEsol": 2.14, "RPBE": 1.96}, "log10 of its share of the sites at 400 °C": {"r²SCAN": -14.4, "PBEsol": -16.0, "RPBE": -14.6}}, "0.2 at.% more Al": {"effective formation energy, eV": {"r²SCAN": 3.67, "PBEsol": 3.59, "RPBE": 3.43}, "log10 of its share of the sites at 400 °C": {"r²SCAN": -24.2, "PBEsol": -23.6, "RPBE": -22.3}}, "0.2 at.% more Hf": {"effective formation energy, eV": {"r²SCAN": 1.21, "PBEsol": 1.34, "RPBE": 1.23}, "log10 of its share of the sites at 400 °C": {"r²SCAN": -10.4, "PBEsol": -11.4, "RPBE": -10.5}}, "r²SCAN relaxation volume": 24.6, "in r²SCAN": {"parts": [{"part": "Hf on Al's site", "site's multiplicity and symmetry": "2, 4/mmm", "neighbours": {"Hf": "2 at 2.88, 2 at 2.90", "Al": "2 at 2.93, 2 at 2.96, 4 at 2.99"}}, {"part": "Al interstitial", "neighbours": {"Al": "1 at 2.41, 2 at 2.45, 2 at 2.47", "Hf": "2 at 2.92, 2 at 2.93"}}], "dumbbell": "Al and Al share Al's site, 2.41 Å apart along about ⟨001⟩.", "the parts' distances from each other, from an antisite's lattice site": [4.13], "other atoms far off any site, with that distance": [["Al", 1.2]]}, "structure": {"elements, in order": "Al81Hf28", "positions": [[-1.9015, 7.8747, -6.6263], [-3.9221, -1.9117, -6.6244], [-0.0253, 7.8182, -4.428], [1.9609, 7.8504, -6.6483], [0.0326, -1.957, -6.6515], [-7.8188, 7.818, -4.4282], [-5.9424, 7.8746, -6.6264], [-7.8766, -1.9571, -6.6515], [-5.9002, 9.8073, 0.0027], [-3.9219, 9.8537, -2.2318], [-5.9417, -0.01, -2.1934], [-3.9221, -0.0235, -4.4272], [-1.9023, -0.0099, -6.6629], [-3.9222, 1.717, -6.765], [-1.9436, 9.8075, 0.003], [0.0327, 9.8089, -2.2048], [-1.9023, -0.0099, -2.1934], [0.0175, 0.048, -4.4281], [1.961, -0.0069, -6.6521], [0.046, 1.9201, -6.6655], [-9.8048, 9.7993, 0.026], [-7.8766, 9.8087, -2.2048], [-9.8049, -0.0068, -2.2041], [-7.8614, 0.0477, -4.4277], [-5.9418, -0.01, -6.6628], [-7.89, 1.92, -6.6655], [-1.9466, 5.8922, -8.8941], [-0.0012, 5.8836, -11.0682], [-1.9615, -3.925, -11.0541], [-5.8983, 1.9427, 0.0542], [-3.9221, 1.7173, -2.0912], [-6.1191, 3.9029, -2.0949], [-3.9221, 3.8912, -5.6312], [-1.7251, 3.9027, -6.7616], [-3.9219, 6.0814, -6.742], [1.9609, 5.8933, -8.8741], [3.9231, 5.8836, -11.0682], [1.9611, -3.9214, -11.0772], [-1.9455, 1.9426, 0.0538], [0.0461, 1.9201, -2.1908], [-1.7252, 3.9027, -2.0947], [0.0411, 3.8909, -4.4277], [1.961, 3.9137, -6.6543], [0.0366, 5.9115, -6.6553], [-5.8973, 5.8922, -8.8944], [-3.9218, 5.8777, -11.0441], [-5.8824, -3.9251, -11.0542], [-9.8048, 1.948, 0.053], [-7.8899, 1.9202, -2.1908], [-9.8048, 3.9137, -2.202], [-7.8852, 3.8912, -4.4284], [-6.1191, 3.9029, -6.7615], [-7.8807, 5.9116, -6.6553], [-1.9437, -1.9584, -8.8588], [0.0064, -1.9659, -11.0799], [-1.9598, 0.0006, -11.0722], [-5.8973, 5.8922, 0.0382], [-3.922, 6.0817, -2.1145], [-5.9423, 7.8745, -2.2301], [1.961, -1.9666, -8.8822], [3.9157, -1.966, -11.08], [1.9611, -0.0053, -11.0964], [-1.9465, 5.8921, 0.0376], [0.0366, 5.9115, -2.2009], [-1.9016, 7.8748, -2.2301], [-5.9003, -1.9584, -8.8589], [-3.922, -1.9657, -11.057], [-5.8842, 0.0006, -11.0723], [-9.8049, 5.8933, 0.0182], [-7.8807, 5.9116, -2.2011], [-9.8049, 7.8504, -2.2081], [-1.9456, 1.9426, -8.9098], [0.0006, 1.9579, -11.0863], [-1.9673, 3.917, -11.0606], [1.961, 1.9481, -8.9092], [3.9214, 1.9579, -11.0864], [1.961, 3.9172, -11.0835], [-5.8984, 1.9427, -8.9102], [-3.9219, 1.9615, -11.0632], [-5.8766, 3.9171, -11.0606], [-3.9221, 3.8914, -3.2252], [-3.922, -3.8969, -8.8384], [0.0065, -3.9146, -8.8567], [3.9155, -3.9147, -8.8567], [-5.9763, -1.8735, -4.4282], [-3.922, -0.0275, -8.8746], [-1.8678, -1.8733, -4.4282], [0.0176, -0.0104, -8.8785], [1.961, -1.9682, -4.4282], [3.9044, -0.0104, -8.8785], [-7.8614, -0.0105, 0.0221], [-5.8152, 2.0199, -4.4282], [-3.922, 3.9182, -8.789], [-3.922, -0.0276, 0.0182], [-2.029, 2.0199, -4.4282], [0.0232, 3.9168, -8.8867], [0.0177, -0.0105, 0.0221], [1.9611, 1.9564, -4.4282], [3.8987, 3.9168, -8.8867], [-7.8671, 3.9169, 0.0303], [-5.8751, 5.7209, -4.4283], [-3.9219, 3.9182, -0.0673], [-1.9689, 5.721, -4.4282], [0.0233, 3.9168, 0.0303], [1.9608, 5.8869, -4.4282], [-7.8504, 7.8512, 0.0004], [-3.9218, 7.8689, -0.0178], [0.0065, 7.8513, 0.0004], [-3.922, 7.8711, -4.4288]]}}, {"defect": "Hf interstitial", "stoichiometric": {"effective formation energy, eV": {"r²SCAN": 3.53, "PBEsol": 3.86, "RPBE": 3.49}, "log10 of its share of the sites at 400 °C": {"r²SCAN": -24.9, "PBEsol": -27.3, "RPBE": -24.5}}, "0.2 at.% more Al": {"effective formation energy, eV": {"r²SCAN": 5.27, "PBEsol": 5.3, "RPBE": 4.95}, "log10 of its share of the sites at 400 °C": {"r²SCAN": -34.6, "PBEsol": -34.9, "RPBE": -32.2}}, "0.2 at.% more Hf": {"effective formation energy, eV": {"r²SCAN": 2.81, "PBEsol": 3.06, "RPBE": 2.75}, "log10 of its share of the sites at 400 °C": {"r²SCAN": -20.8, "PBEsol": -22.7, "RPBE": -20.4}}, "r²SCAN relaxation volume": 29.5, "in r²SCAN": {"parts": [{"part": "Hf interstitial", "neighbours": {"Hf": "1 at 2.73, 1 at 2.85", "Al": "2 at 2.80, 1 at 2.86, 1 at 2.90, 2 at 3.02, 2 at 3.28"}}], "other atoms far off any site, with that distance": [["Al", 1.53], ["Al", 1.52], ["Al", 0.97], ["Al", 0.97]]}}], "run_times": ["r²SCAN relaxation of the crystal, and its stresses in each functional, in our DFT code (4 atoms): 100 s on 16 vCPUs (AMD EPYC).", "r²SCAN relaxation in our DFT code, 10 runs (107 to 109 atoms): 12 to 102 s each on 16 vCPUs (AMD EPYC, Intel Xeon).", "r²SCAN single point, with a search for lower electronic states, in our DFT code (108 atoms): 334 s on 16 vCPUs (AMD EPYC).", "PBEsol single point, with a search for lower electronic states, in our DFT code (108 atoms): 207 s on 16 vCPUs (AMD EPYC).", "RPBE single point, with a search for lower electronic states, in our DFT code (108 atoms): 196 s on 16 vCPUs (AMD EPYC).", "r²SCAN vibrations in our DFT code, 8 runs (107 to 109 atoms): 12 to 176 s each on one H200.", "search for forms on a learned potential, 6 runs (107 to 109 atoms): 35 to 208 s each on 16 vCPUs (Intel Xeon).", "r²SCAN single points on proposed structures in our DFT code, 6 runs (107 to 109 atoms): 31 to 91 s each on 16 vCPUs (AMD EPYC).", "r²SCAN single point, with a search for lower electronic states, in our DFT code, 9 runs (107 to 109 atoms): 17 to 23 s each on one H200.", "PBEsol single point, with a search for lower electronic states, in our DFT code, 9 runs (107 to 109 atoms): 12 to 19 s each on one H200.", "RPBE single point, with a search for lower electronic states, in our DFT code, 9 runs (107 to 109 atoms): 12 to 19 s each on one H200."]}